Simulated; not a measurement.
{"formula": "CuOs2F12", "space_group": "P-1", "property": "refractive index and optical absorption", "method": {"name": "r²SCAN+rVV10 by independent particles, moved to HSE06's gap, without excitons, local fields, phonons or spin–orbit coupling", "program": "dft", "known_error": "We have no test on magnets, and in our tests on 54 other crystals with direct gaps over 1.2 eV, it missed the refractive index measured below the gap by 3% on average."}, "notes": ["Spin–orbit coupling, which is left out, may change the gap and this spectrum.", "The onsets share the error of HSE06's gap. In our tests on 44 magnetic insulators of 3d metals, HSE06 missed the measured gap, mostly an edge of absorption, by 0.7 eV on average, and was usually too wide.", "The remaining notes are on the crystal's structure and ground state.", "Without a U, the gap in r²SCAN+rVV10 of a compound with moments on an open d shell can be several times too narrow.", "The magnetic orders were compared without spin–orbit coupling, which is strong on Os, and can change which is lowest.", "r²SCAN+rVV10 can choose the wrong magnetic order, or give one to a crystal that really has none."], "caution": "Some of these results are doubtful; see the notes after them.", "values": {"refractive_index_at_long_wavelengths": 1.73, "electronic_permittivity": 3.0, "refractive_index_at_589_nm": 1.78, "refractive_index_at_589_nm_by_polarisation": {"at 26° from a": 1.73, "at 38° from c": 1.79, "at 42° from b": 1.83}, "birefringence_at_long_wavelengths": 0.066, "birefringence_at_589_nm": 0.099, "abbe_number": 16, "onset_of_direct_absorption_at_1_per_μm_eV": 3.42, "onset_above_band_gap_eV": 0.0, "onset_of_direct_absorption_at_10_per_μm_eV": 3.45, "direct_absorption_at_589_nm_per_μm": 0, "efficiency_of_an_ideal_solar_cell_0.5_μm_thick_by_direct_absorption_percent": 1.6}, "structure": {"cell": {"a": 4.946, "b": 5.478, "c": 8.35, "alpha": 104.1, "beta": 90.85, "gamma": 119.43}, "sites": [["Cu", "1a", 0, 0, 0], ["Os", "2i", 0.2407, 0.4915, 0.7444], ["F", "2i", 0.1898, 0.7462, 0.2938], ["F", "2i", 0.2185, 0.7322, 0.9472], ["F", "2i", 0.2286, 0.7369, 0.6322], ["F", "2i", 0.2724, 0.2497, 0.8736], ["F", "2i", 0.2846, 0.2632, 0.5561], ["F", "2i", 0.3009, 0.2604, 0.2025]], "relaxed_in": "r²SCAN+rVV10", "starting_structure": "a guess, made by putting other elements into another crystal's structure, and relaxing or resizing it with learned potentials"}, "ground_state": {"method": "r²SCAN+rVV10", "program": "dft", "energy_above_hull_meV_per_atom": 0, "magnetic_order": "antiferromagnetic"}, "notes_on_the_results": {"notes": ["Every transition is moved up by 2.44 eV, which makes the least direct gap 3.42 eV, as in HSE06. That is also its band gap, to within 0.02 eV.", "The transition across r²SCAN+rVV10's least direct gap is forbidden or nearly so: its Kane energy 2|p|²/m is under 0.01 eV. No transition at that point up to 3.0 eV higher has a mean Kane energy of 1 eV. But absorption is strong just above that gap, so the transition across the least direct gap doesn't describe the edge.", "Some polarisation reaches 1 per μm at 3.42 eV, but from 3.98 to 4.37 eV none does, and only at 4.43 eV do they all. The first polarisation lies at 49° from c and the last at 50° from a, 33° apart. In between, the strongest absorption falls back to 0.00 per μm, at 4.09 eV.", "Up to 10 eV, the mean ε₂, smoothed by 0.1 eV, has 6 peaks, of which the lowest in energy and the most prominent are 2.8 at 3.6 eV, 1.0 at 4.6 eV, 3.8 at 7.2 eV and 3.4 at 7.9 eV.", "The shift exceeds the gap that it corrects, so the strength of the absorption near the edge is uncertain. Where that absorption is strong, the index is uncertain too, even at long wavelengths. In a magnet one shift for all transitions is crude, and those within an ion's own shell, which colour many such crystals, are missing. Local fields would lower the index and the absorption most for light polarised perpendicular to its layers. In our tests on four layered semiconductors, that index less the one within the layers was 0.2 to 0.6 too high, so a large birefringence may be half the real one, and a small one many times too small or of the wrong sign. If p, d or f levels of Os form a band edge, spin–orbit coupling mixes them, which can brighten a weak or forbidden transition, though not one that parity forbids, and can shrink the spread between polarisations.", "A weaker band lies below the main absorption, and the onset at 1 per μm may be either's."]}, "run_times": {"this_property": ["HSE06 single point with band energies (30 atoms, 24 k-points, bands at 7 k-points, spin-polarised): 82 s on 16 vCPUs (AMD EPYC).", "r²SCAN+rVV10 single point with independent-particle optics (30 atoms, 112 k-points, 239 bands, k·p interpolation between the k-points, spin-polarised): 92 s on 16 vCPUs (AMD EPYC).", "r²SCAN+rVV10 single point with independent-particle optics (30 atoms, 112 k-points, 1 k-point for the optics, 58 empty bands, spin-polarised): 79 s on 16 vCPUs (AMD EPYC).", "Together these used 67 vCPU-minutes."]}}